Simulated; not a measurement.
{"material": "Pm-3m RbAu(100) on P4/nmm LiOH(001)", "family": "junctions of semiconductors and insulators", "design": {"substrate": "LiOH", "film": "RbAu", "fit": 1}, "method": "One abrupt interface between two stoichiometric slabs in vacuum, at 0 K, with the film strained to the substrate. Indices are on the axes of each space group's standard setting. Each crystal was relaxed beforehand in r²SCAN+rVV10 in VASP. The learned potential PET-MAD ranked its faces and endings, and with D3 chose the arrangement, and but for magnetic metals and some other magnets set the film's thinning and inner displacements and each slab's far face, which DFT holds as they are. r²SCAN+rVV10 in our DFT code (PAW, 480 eV, dipole correction) relaxed up to 6 Å on each side of the interface, and the same atoms of each slab alone, for up to three pairs of endings. The values are those of the pair with the highest work of separation less the cost of its two cuts, which is the potential's less what the bare slabs gain in DFT. Band edges are those of the unstrained bulk crystals in HSE06, plus any spin–orbit shift from r²SCAN in VASP, lined up by the atoms' potentials in each slab's middle, and followed to the interface along any field there.", "check_against_measurements": {"summary": "The valence offsets were compared with published measurements on 103 pairs, whatever face was measured, and the conduction offsets on 40, many of them derived from measured gaps. They were 0.91 and 0.93 eV off (root mean square). Half of the valence offsets were within 0.38 eV, but 19 missed by over 1 eV, and the worst by 3.9 eV. Sorted afterwards, those with a face that is said to be made neutral by a partly filled plane, or with a warning of a field, did no better than predicting no change, and those with a gap of over 6 eV were about 1.2 eV off. The work and the dipole are unchecked. About a fifth of the library was added after this comparison: most of its magnets, ordered alloys and semimetals, every crystal of over 24 atoms, and those with Pr, Nd or a noble gas.", "properties": {"valence offset": {"bar": "missed, with a mean error in a change of 0.92 eV, against a bar of 0.35 and 1.76 for predicting no change", "least_change_taken_as_resolved": "0.95 eV"}, "conduction offset": {"bar": "missed, with a mean error in a change of 0.70 eV, against a bar of 0.35 and 1.42 for predicting no change", "least_change_taken_as_resolved": "0.95 eV"}}}, "warnings": ["Nothing tests how far the two crystals would react in time, or whether this interface could be grown. Other faces, endings or oxygen contents can give very different values."], "caution": "Some of these results are doubtful; see the notes after them.", "substrate": {"formula": "LiOH", "space_group": "P4/nmm", "lattice_lengths_A": [3.505, 3.505, 4.086], "face": "(001)", "cells_in_the_ending": 1, "outer_planes_before_relaxing": "H, O at 1.0 Å, Li₂ at 1.8 Å, O at 2.6 Å", "on_the_relaxed_bare_face": "each element's outermost atom lies at a depth of 0.0 Å for H, 1.0 Å for O and 1.8 Å for Li", "hse06_gap_eV": 6.19, "r2scan_rvv10_gap_without_spin_orbit_coupling_eV": 4.93, "spin_orbit_coupling_included": false, "bare_ionisation_energy_eV": 6.0, "bare_electron_affinity_eV": -0.19}, "film": {"formula": "RbAu", "space_group": "Pm-3m", "lattice_lengths_A": [4.047, 4.047, 4.047], "face": "(100)", "cells_in_the_ending": 2, "outer_planes_before_relaxing": "Rb, Au₂ at 2.0 Å", "on_the_relaxed_bare_face": "each element's outermost atom lies at a depth of 0.0 Å for Rb and 1.7 Å for Au", "note": "The lattice lengths are the unstrained crystal's, and the bare levels the strained film's.", "hse06_gap_eV": 0.18, "r2scan_rvv10_gap_without_spin_orbit_coupling_eV": 0.38, "spin_orbit_coupling_included": true, "bare_ionisation_energy_eV": 1.0, "bare_electron_affinity_eV": 0.82}, "fit": "4 cells of RbAu(100) on 5 of LiOH(001), with [010] along [120], in 61.4 Å² and 198 atoms; the film is strained by −3.2% and −3.2% in the plane and +3.3% along its normal", "values": {"valence_offset_eV": 4.88, "conduction_offset_eV": -1.13, "work_of_separation_J_per_m2": 0.33, "shortest_distance_across_A": 2.63, "interface_dipole_eV": -0.12, "alignment": "straddling (type I), with the lower conduction edge in RbAu and the higher valence edge in RbAu"}, "standard_errors": {}, "definitions": {"valence_offset_eV": "The film's valence edge less the substrate's.", "conduction_offset_eV": "The film's conduction edge less the substrate's.", "work_of_separation_J_per_m2": "The energy to part the interface into two relaxed slabs, with the film still strained.", "shortest_distance_across_A": "The shortest distance between an atom of the substrate and one of the film.", "interface_dipole_eV": "How far joining raises the film's levels against the substrate's, from where a common vacuum level puts them."}, "search": ["the learned potential PET-MAD, with D3's dispersion, relaxed 32 placings of 2 pairs of endings, and has a work of separation of 0.45 J/m² for this one", "LiOH ends, before relaxing and in one cell of its face, in H, O at 1.0 Å, Li₂ at 1.8 Å, O at 2.6 Å", "RbAu(100) is made neutral by a partly filled outer plane, and ends, before relaxing and in 2 cells of its face, in Rb, Au₂ at 2.0 Å"], "other_endings": ["in the same DFT with RbAu ending in Au, Rb₂ at 2.0 Å, which ranks 0.09 J/m² behind: valence offset +3.26 eV, conduction offset −2.75 eV, dipole +1.92 eV and work of separation 0.32 J/m², with a bare ionisation energy of 4.66 eV for RbAu and Au–H nearest across (its joined cell's furthest atom, of Rb, moved 2.04 Å; less sure, for a rearranged joined cell)"], "bonding": "shortest distance across 2.63 Å (Rb–H, the film's atom first); contacts within 1.17 times their covalent radii and 0.7 Å of both atoms' shortest: Rb–H 8.1 per nm² at 2.63–2.85 Å, Rb–O 9.8 per nm² at 2.84–3.31 Å, Rb–Li 6.5 per nm² at 3.07–3.26 Å", "structure": {"cell_A": [[3.505, 7.009, 0.0], [-7.009, 3.505, 0.0], [0.0, 0.0, 60.48]], "symbols": "H O Li Li O H H O Li Li O H H O Li Li O H H O Li Li O H H O Li Li O H H O Li Li O H H O Li Li O H H O Li Li O H H O Li Li O H H O Li Li O H H O Li Li O H H O Li Li O H H O Li Li O H H O Li Li O H H O Li Li O H H O Li Li O H H O Li Li O H H O Li Li O H H O Li Li O H H O Li Li O H H O Li Li O H H O Li Li O H H O Li Li O H H O Li Li O H H O Li Li O H Rb Au Au Rb Rb Au Au Rb Rb Au Au Rb Rb Au Au Rb Rb Au Au Rb Rb Au Au Rb Rb Au Au Rb Rb Au Au Rb Rb Au Au Rb Rb Au Au Rb Rb Au Au Rb Rb Au Au Rb", "substrate_atoms": 150, "positions_from_the_learned_potential_A": [[-3.5, 5.25, 7.55], [-3.5, 5.25, 8.5], [-3.5, 3.5, 9.34], [-1.75, 5.25, 9.34], [-1.75, 3.5, 10.18], [-1.76, 3.49, 11.14], [-3.51, 5.25, 11.62], [-3.5, 5.26, 12.58], [-3.5, 3.5, 13.42], [-1.75, 5.26, 13.42], [-1.75, 3.5, 14.27], [-1.75, 3.5, 15.23], [-3.5, 5.26, 15.7], [-3.5, 5.26, 16.67], [-3.5, 3.5, 17.51], [-1.75, 5.26, 17.51], [-1.75, 3.5, 18.35], [-1.75, 3.5, 19.32], [-3.5, 5.26, 19.79], [-3.5, 5.26, 20.75], [-3.5, 3.5, 21.6], [-1.75, 5.26, 21.6], [-1.75, 3.5, 22.44], [-1.77, 3.5, 23.4], [-3.56, 5.3, 23.97], [-3.52, 5.3, 24.93], [-3.52, 3.52, 25.66], [-1.72, 5.26, 25.64], [-1.78, 3.5, 26.6], [-1.95, 3.35, 27.54], [-3.5, 8.75, 7.55], [-3.5, 8.76, 8.5], [-3.5, 7.01, 9.34], [-1.75, 8.76, 9.34], [-1.75, 7.01, 10.18], [-1.76, 7.0, 11.14], [-3.51, 8.76, 11.62], [-3.5, 8.76, 12.58], [-3.5, 7.01, 13.42], [-1.75, 8.76, 13.42], [-1.75, 7.01, 14.27], [-1.75, 7.01, 15.23], [-3.5, 8.76, 15.7], [-3.5, 8.76, 16.67], [-3.5, 7.01, 17.51], [-1.75, 8.76, 17.51], [-1.75, 7.01, 18.35], [-1.75, 7.01, 19.32], [-3.5, 8.76, 19.79], [-3.5, 8.76, 20.75], [-3.5, 7.01, 21.6], [-1.75, 8.76, 21.6], [-1.75, 7.01, 22.44], [-1.79, 7.01, 23.4], [-3.56, 8.77, 23.82], [-3.53, 8.77, 24.78], [-3.48, 7.08, 25.66], [-1.74, 8.8, 25.49], [-1.66, 7.07, 26.37], [-1.27, 7.34, 27.22], [-0.0, 1.74, 7.55], [0.0, 1.75, 8.5], [-3.5, 10.51, 9.34], [-5.26, 5.25, 9.34], [-5.25, 3.5, 10.18], [-5.27, 3.49, 11.14], [-0.01, 1.75, 11.62], [-0.0, 1.75, 12.58], [0.0, 0.0, 13.42], [-5.26, 5.26, 13.42], [-5.26, 3.5, 14.27], [-5.26, 3.5, 15.23], [-0.0, 1.75, 15.7], [-0.0, 1.75, 16.67], [0.0, 0.0, 17.51], [-5.26, 5.26, 17.51], [-5.26, 3.5, 18.35], [-5.26, 3.5, 19.32], [-0.0, 1.75, 19.79], [-0.0, 1.75, 20.75], [0.0, 0.0, 21.6], [-5.26, 5.26, 21.6], [-5.26, 3.5, 22.44], [-5.27, 3.5, 23.4], [0.08, 1.79, 23.99], [0.03, 1.76, 24.96], [3.48, 6.97, 25.64], [-5.24, 5.27, 25.79], [-5.27, 3.48, 26.56], [-5.15, 3.13, 27.45], [-0.0, 5.25, 7.55], [0.0, 5.25, 8.5], [0.0, 3.5, 9.34], [1.75, 5.25, 9.34], [-5.25, 7.01, 10.18], [1.74, 3.49, 11.14], [-0.01, 5.25, 11.62], [-0.0, 5.26, 12.58], [-0.0, 3.5, 13.42], [1.75, 5.26, 13.42], [1.75, 3.5, 14.27], [1.75, 3.5, 15.23], [-0.0, 5.26, 15.7], [-0.0, 5.26, 16.67], [-0.0, 3.5, 17.51], [1.75, 5.26, 17.51], [1.75, 3.5, 18.35], [1.75, 3.5, 19.32], [-0.0, 5.26, 19.79], [-0.0, 5.26, 20.75], [-0.0, 3.5, 21.6], [1.75, 5.26, 21.6], [1.75, 3.5, 22.44], [1.75, 3.51, 23.4], [-0.05, 4.99, 23.83], [-0.02, 5.14, 24.78], [-0.0, 3.5, 25.78], [1.72, 5.24, 25.57], [-5.22, 7.03, 26.64], [1.73, 3.9, 27.53], [-0.0, 8.75, 7.55], [0.0, 8.76, 8.5], [0.0, 7.01, 9.34], [-1.75, 1.75, 9.34], [1.76, 7.01, 10.18], [1.74, 7.0, 11.14], [-0.01, 8.76, 11.62], [-0.0, 8.76, 12.58], [-0.0, 7.01, 13.42], [-1.75, 1.75, 13.42], [1.75, 7.01, 14.27], [1.75, 7.01, 15.23], [-0.0, 8.76, 15.7], [-0.0, 8.76, 16.67], [-0.0, 7.01, 17.51], [-1.75, 1.75, 17.51], [1.75, 7.01, 18.35], [1.75, 7.01, 19.32], [-0.0, 8.76, 19.79], [-0.0, 8.76, 20.75], [-0.0, 7.01, 21.6], [-1.75, 1.75, 21.6], [1.75, 7.01, 22.44], [1.77, 7.0, 23.4], [-3.46, 1.95, 23.75], [-3.49, 1.85, 24.71], [-0.0, 7.01, 25.31], [-1.8, 1.77, 25.59], [1.65, 6.99, 26.4], [1.2, 6.86, 27.24], [1.0, 3.92, 52.93], [-5.16, 4.8, 51.09], [-3.39, 8.33, 51.09], [0.98, 3.93, 48.99], [-2.53, 5.69, 49.09], [-5.15, 4.81, 46.97], [-3.4, 8.31, 46.97], [0.98, 3.93, 44.88], [-2.52, 5.69, 44.88], [-5.15, 4.81, 42.79], [-3.4, 8.31, 42.79], [0.98, 3.93, 40.7], [-2.52, 5.69, 40.7], [-5.15, 4.81, 38.61], [-3.4, 8.31, 38.61], [0.98, 3.93, 36.52], [-2.52, 5.69, 36.52], [-5.15, 4.81, 34.43], [-3.4, 8.31, 34.43], [0.95, 4.05, 31.83], [-2.46, 5.79, 32.32], [-4.97, 4.35, 30.61], [-2.67, 8.74, 30.07], [-2.98, 5.78, 28.48], [-4.26, 2.17, 52.93], [0.09, 6.55, 51.09], [-1.64, 3.07, 51.09], [-4.28, 2.18, 48.99], [-0.78, 0.43, 49.09], [0.1, 6.56, 46.97], [-1.65, 3.06, 46.97], [-4.28, 2.18, 44.88], [-0.77, 0.43, 44.88], [0.1, 6.56, 42.79], [-1.65, 3.06, 42.79], [-4.28, 2.18, 40.7], [-0.77, 0.43, 40.7], [0.1, 6.56, 38.61], [-1.65, 3.06, 38.61], [-4.28, 2.18, 36.52], [-0.77, 0.43, 36.52], [0.1, 6.56, 34.43], [-1.65, 3.06, 34.43], [-0.77, 9.12, 32.71], [-0.85, 0.46, 32.3], [-0.12, 7.39, 29.79], [-2.4, 2.97, 30.21], [-0.33, 1.17, 28.45]], "relaxed_positions_A": [[-3.5, 5.25, 7.55], [-3.5, 5.25, 8.5], [-3.5, 3.5, 9.34], [-1.75, 5.25, 9.34], [-1.75, 3.5, 10.18], [-1.76, 3.49, 11.14], [-3.51, 5.25, 11.62], [-3.5, 5.26, 12.58], [-3.5, 3.5, 13.42], [-1.75, 5.26, 13.42], [-1.75, 3.5, 14.27], [-1.75, 3.5, 15.23], [-3.5, 5.26, 15.7], [-3.5, 5.26, 16.67], [-3.5, 3.5, 17.51], [-1.75, 5.26, 17.51], [-1.75, 3.5, 18.35], [-1.75, 3.5, 19.32], [-3.5, 5.26, 19.79], [-3.5, 5.26, 20.75], [-3.5, 3.5, 21.6], [-1.75, 5.26, 21.6], [-1.75, 3.5, 22.44], [-1.77, 3.5, 23.4], [-3.56, 5.27, 24.0], [-3.52, 5.28, 24.96], [-3.51, 3.51, 25.75], [-1.71, 5.24, 25.7], [-1.77, 3.49, 26.63], [-1.88, 3.4, 27.59], [-3.5, 8.75, 7.55], [-3.5, 8.76, 8.5], [-3.5, 7.01, 9.34], [-1.75, 8.76, 9.34], [-1.75, 7.01, 10.18], [-1.76, 7.0, 11.14], [-3.51, 8.76, 11.62], [-3.5, 8.76, 12.58], [-3.5, 7.01, 13.42], [-1.75, 8.76, 13.42], [-1.75, 7.01, 14.27], [-1.75, 7.01, 15.23], [-3.5, 8.76, 15.7], [-3.5, 8.76, 16.67], [-3.5, 7.01, 17.51], [-1.75, 8.76, 17.51], [-1.75, 7.01, 18.35], [-1.75, 7.01, 19.32], [-3.5, 8.76, 19.79], [-3.5, 8.76, 20.75], [-3.5, 7.01, 21.6], [-1.75, 8.76, 21.6], [-1.75, 7.01, 22.44], [-1.77, 7.01, 23.4], [-3.54, 8.77, 23.85], [-3.52, 8.77, 24.81], [-3.47, 7.07, 25.72], [-1.73, 8.79, 25.59], [-1.66, 7.05, 26.4], [-1.27, 7.27, 27.27], [-0.0, 1.74, 7.55], [0.0, 1.75, 8.5], [-3.5, 10.51, 9.34], [-5.26, 5.25, 9.34], [-5.25, 3.5, 10.18], [-5.27, 3.49, 11.14], [-0.01, 1.75, 11.62], [0.0, 1.75, 12.58], [0.0, 0.0, 13.42], [-5.26, 5.26, 13.42], [-5.26, 3.5, 14.27], [-5.26, 3.5, 15.23], [0.0, 1.75, 15.7], [0.0, 1.75, 16.67], [0.0, 0.0, 17.51], [-5.26, 5.26, 17.51], [-5.26, 3.5, 18.35], [-5.26, 3.5, 19.32], [0.0, 1.75, 19.79], [0.0, 1.75, 20.75], [0.0, 0.0, 21.6], [-5.26, 5.26, 21.6], [-5.26, 3.5, 22.44], [-5.27, 3.49, 23.4], [0.08, 1.78, 24.02], [0.02, 1.74, 24.98], [3.47, 6.96, 25.72], [-5.24, 5.25, 25.85], [-5.27, 3.47, 26.61], [-5.16, 3.14, 27.51], [-0.0, 5.25, 7.55], [0.0, 5.25, 8.5], [0.0, 3.5, 9.34], [1.75, 5.25, 9.34], [-5.25, 7.01, 10.18], [1.74, 3.49, 11.14], [-0.01, 5.25, 11.62], [0.0, 5.26, 12.58], [0.0, 3.5, 13.42], [1.75, 5.26, 13.42], [1.75, 3.5, 14.27], [1.75, 3.5, 15.23], [0.0, 5.26, 15.7], [0.0, 5.26, 16.67], [0.0, 3.5, 17.51], [1.75, 5.26, 17.51], [1.75, 3.5, 18.35], [1.75, 3.5, 19.32], [0.0, 5.26, 19.79], [0.0, 5.26, 20.75], [0.0, 3.5, 21.6], [1.75, 5.26, 21.6], [1.75, 3.5, 22.44], [1.77, 3.52, 23.4], [-0.05, 4.99, 23.84], [-0.02, 5.14, 24.79], [-0.0, 3.49, 25.82], [1.72, 5.23, 25.63], [-5.22, 7.03, 26.65], [1.74, 3.89, 27.54], [-0.0, 8.75, 7.55], [0.0, 8.76, 8.5], [0.0, 7.01, 9.34], [-1.75, 1.75, 9.34], [1.76, 7.01, 10.18], [1.74, 7.0, 11.14], [-0.01, 8.76, 11.62], [0.0, 8.76, 12.58], [0.0, 7.01, 13.42], [-1.75, 1.75, 13.42], [1.75, 7.01, 14.27], [1.75, 7.01, 15.23], [0.0, 8.76, 15.7], [0.0, 8.76, 16.67], [0.0, 7.01, 17.51], [-1.75, 1.75, 17.51], [1.75, 7.01, 18.35], [1.75, 7.01, 19.32], [0.0, 8.76, 19.79], [0.0, 8.76, 20.75], [0.0, 7.01, 21.6], [-1.75, 1.75, 21.6], [1.75, 7.01, 22.44], [1.76, 7.01, 23.4], [-3.47, 1.96, 23.79], [-3.49, 1.85, 24.74], [-0.0, 7.01, 25.38], [-1.8, 1.76, 25.67], [1.65, 6.98, 26.42], [1.23, 6.86, 27.29], [0.99, 3.9, 52.92], [-5.17, 4.77, 51.07], [-3.4, 8.31, 51.07], [0.97, 3.91, 48.97], [-2.54, 5.66, 49.07], [-5.16, 4.79, 46.96], [-3.41, 8.29, 46.96], [0.97, 3.91, 44.87], [-2.54, 5.66, 44.87], [-5.16, 4.79, 42.78], [-3.41, 8.29, 42.78], [0.97, 3.91, 40.69], [-2.54, 5.66, 40.69], [-5.16, 4.79, 38.6], [-3.41, 8.29, 38.6], [0.97, 3.91, 36.51], [-2.54, 5.66, 36.51], [-5.16, 4.79, 34.42], [-3.41, 8.29, 34.42], [0.95, 4.05, 31.85], [-2.47, 5.78, 32.33], [-5.01, 4.42, 30.65], [-2.73, 8.79, 29.98], [-3.02, 5.8, 28.56], [-4.27, 2.15, 52.92], [0.08, 6.53, 51.07], [-1.65, 3.05, 51.07], [-4.29, 2.16, 48.97], [-0.79, 0.41, 49.07], [0.09, 6.54, 46.96], [-1.66, 3.04, 46.96], [-4.29, 2.16, 44.87], [-0.78, 0.41, 44.87], [0.09, 6.54, 42.78], [-1.66, 3.04, 42.78], [-4.29, 2.16, 40.69], [-0.78, 0.41, 40.69], [0.09, 6.54, 38.6], [-1.66, 3.04, 38.6], [-4.29, 2.16, 36.51], [-0.78, 0.41, 36.51], [0.09, 6.54, 34.42], [-1.66, 3.04, 34.42], [-0.78, 9.1, 32.66], [-0.87, 0.44, 32.3], [-0.12, 7.44, 29.64], [-2.37, 3.03, 30.19], [-0.32, 1.19, 28.51]], "largest_force_eV_per_A": 0.066}, "notes_on_the_results": {"warnings": ["RbAu's bare levels, and so the dipole, are those of its partly filled plane, and may be far from a real surface's. So may the line-up, where the crystals hardly bond."]}, "run_times": ["structure search with the learned potential PET-MAD and D3 (198 atoms): 805 s on 16 vCPUs (AMD EPYC).", "r²SCAN+rVV10 potentials and edges of a bulk crystal in our DFT code, 2 runs (2 to 6 atoms): 3 s each on 16 vCPUs (AMD EPYC).", "HSE06 band edges of a bulk crystal in our DFT code, 2 runs (2 to 6 atoms): 4 to 5 s each on 16 vCPUs (AMD EPYC).", "r²SCAN+rVV10 relaxation of a slab in our DFT code, 5 runs (48 to 198 atoms): 32 to 462 s each on 16 vCPUs (AMD EPYC, Intel Xeon).", "r²SCAN+rVV10 single point of a slab in our DFT code, 5 runs (48 to 198 atoms): 44 to 670 s each on 16 vCPUs (AMD EPYC)."]}